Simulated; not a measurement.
{"formula": "RhHf2N2", "space_group": "I4/mmm", "property": "Bader charges", "method": {"name": "r²SCAN, with Bader's analysis of the density", "program": "our DFT code", "known_error": "In our tests on over 100 crystals, our DFT code's and VASP's mean charges of an element differed by 0.01 e in the median, and by about 0.3 e at most, in perchlorates, where our DFT code's match a calculation with all the electrons."}, "notes": ["A Bader charge is not an oxidation state: in a salt it's usually smaller, and in an alloy it also counts how the atoms share the space.", "Our own script averages the atoms' charges, and gives any maximum of the density on a bond between two like atoms of a non-metal or metalloid to those atoms.", "Electrons between the atoms, as in an electride, count as an atom's unless the density has a maximum there.", "The values leave out spin–orbit coupling."], "structure": {"cell": {"a": 3.16, "c": 12.286}, "sites": [["Rh", "2a", 0, 0, 0], ["Hf", "4e", 0, 0, 0.3514], ["N", "4e", 0, 0, 0.1708]], "relaxed_in": "r²SCAN", "starting_structure": "a guess, made by putting other elements into another crystal's structure, and relaxing or resizing it with learned potentials"}, "values": {"mean_charges_e": {"Rh": -0.7, "Hf": 2.13, "N": -1.78}, "mean_basin_volumes_Å3": {"Rh": 17.9, "Hf": 10.9, "N": 10.8}}, "ground_state": {"method": "r²SCAN", "program": "our DFT code", "energy_above_hull_meV_per_atom": 0, "magnetic_order": "none"}, "run_times": {"this_property": ["Our DFT code, r²SCAN single point with Bader charges (5 atoms, 1,600 k-points): 15 s on 4 vCPUs (Intel Xeon)."]}}